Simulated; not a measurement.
{"formula": "NaRh2(P2O7)2", "space_group": "P-1", "property": "band gap", "method": {"name": "HSE06, without phonons or spin–orbit coupling", "program": "dft", "known_error": "In our tests HSE06 and r²SCAN disagreed on which magnets are half-metals, as on Co₂MnSi and Co₂FeSi, and we have no test of one spin's gap against measurement."}, "notes": ["HSE06 exaggerates a metal's splitting of the spins, and can make a half-metal of one that really has no such gap, or no moments.", "The calculation keeps the crystal's symmetry, so it could miss a gap that needs orbitals or charges to order, or atoms to pair.", "Spin–orbit coupling, which is left out, can open a gap in a partly filled 4d or 5d shell.", "An atomic sphere holds only a third to three quarters of a 4d or 5d ion's spin.", "The remaining notes are on the crystal's structure and ground state.", "Without a U, r²SCAN can turn an insulating oxide or halide with moments into a metal.", "r²SCAN can give a metal moments that are too large, or that the real one lacks, and can choose the wrong order."], "caution": "The crystal's structure or ground state is in some doubt; see the notes after the results.", "values": {"band_gap_eV": 0.0, "gap_of_one_spin_eV": 3.49, "sizes_of_the_largest_moments_within_atomic_spheres_μB": {"Rh": 0.26}}, "structure": {"cell": {"a": 4.752, "b": 6.963, "c": 7.859, "alpha": 91, "beta": 91.58, "gamma": 107.01}, "sites": [["Na", "1a", 0, 0, 0], ["Rh", "1b", 0, 0, 0.5], ["Rh", "1e", 0.5, 0.5, 0], ["P", "2i", 0.0429, 0.6318, 0.7588], ["P", "2i", 0.384, 0.7611, 0.3052], ["O", "2i", 0.1059, 0.3358, 0.0767], ["O", "2i", 0.1312, 0.8216, 0.6593], ["O", "2i", 0.1851, 0.5408, 0.3514], ["O", "2i", 0.1905, 0.9029, 0.3036], ["O", "2i", 0.3174, 0.566, 0.7899], ["O", "2i", 0.3782, 0.2034, 0.5556], ["O", "2i", 0.4897, 0.7559, 0.1227]], "relaxed_in": "r²SCAN", "starting_structure": "a guess, made by putting other elements into another crystal's structure, and relaxing or resizing it with learned potentials"}, "ground_state": {"method": "r²SCAN", "program": "dft", "energy_above_hull_meV_per_atom": 0, "band_gap_eV": 0.0, "magnetic_order": "ferromagnetic", "kind_of_order_is_decided_in_this_method": false}, "notes_on_the_results": {"notes": ["It is a half-metal in HSE06: the majority spin has a gap of 3.49 eV, with the Fermi level about 0.7 eV above the gap's lower edge.", "In r²SCAN it is a half-metal too.", "The remaining notes are on the crystal's structure and ground state.", "The crystal's relaxation began in space group P1 with 21 atoms in the primitive cell, and ended within 0.03 Å of the higher symmetry of space group P-1.", "The magnetic order is undecided, since the lowest states are too close to rank with confidence.", "The ground state's Fermi level lies about 0.2 eV below a gap of about 1.6 eV, with 1 hole between them for every 21 atoms. A functional without exact exchange, or a high symmetry, can spread out a carrier that the real crystal traps."]}, "run_times": {"this_property": ["HSE06 single point with band energies, 2 runs (21 atoms, 72 k-points, bands at 11 k-points, spin-polarised): 1.9 to 2.8 min each on 16 vCPUs (AMD EPYC).", "PBEsol+U single point, 6 runs (21 atoms, 12 k-points, spin-polarised): 17 to 23 s each on 4 vCPUs (Intel Xeon), summing to 2.0 min.", "PBEsol+U search for the lowest filling of the orbitals (21 atoms, 12 k-points, spin-polarised, light settings): 1.7 min on 4 vCPUs (Intel Xeon).", "Together these used 91 vCPU-minutes."]}}